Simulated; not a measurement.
{"formula": "MgRh3Al2", "space_group": "P-3m1", "property": "plasma frequency and Fermi velocity", "method": {"name": "r²SCAN", "program": "The DFT code and BoltzTraP2 26.3.1", "known_error": "In our tests on 28 metals, its plasma frequencies missed the measured ones by 13% in the median and were mostly too high, most of all in the magnets Fe and FeSn, at 1.7 and 2.6 times the measured."}, "notes": ["BoltzTraP2 interpolated the bands from 8394 irreducible k-points. The sums over the Fermi surface are at 300 K, without spin–orbit coupling. The plasma frequency is Drude's, unscreened. All electrons are taken to have one mean free path λ, which isn't calculated. Correlations that make electrons heavier are left out."], "values": {"plasma_frequency_eV": 5.06, "rms_fermi_velocity_1e5_m_per_s": 8.14, "resistivity_times_mean_free_path_1e-16_ohm_m2": 16.4, "lowest_plasma_frequency_eV": 4.49, "highest_plasma_frequency_eV": 5.33, "resistivity_times_mean_free_path_along_best_axis_1e-16_ohm_m2": 15.2, "resistivity_times_mean_free_path_along_worst_axis_1e-16_ohm_m2": 19.5}, "structure": {"cell": {"a": 4.249, "c": 10.415}, "sites": [["Mg", "2d", "1/3", "2/3", 0.1679], ["Rh", "2c", 0, 0, 0.2575], ["Rh", "2d", "1/3", "2/3", 0.4223], ["Rh", "2d", "1/3", "2/3", 0.9157], ["Al", "1a", 0, 0, 0], ["Al", "1b", 0, 0, 0.5], ["Al", "2d", "1/3", "2/3", 0.6684]], "relaxed_in": "r²SCAN", "starting_structure": "a guess, made by putting other elements into another crystal's structure, and relaxing or resizing it with learned potentials"}, "ground_state": {"method": "r²SCAN", "program": "dft", "energy_above_hull_meV_per_atom": 0, "magnetic_order": "none"}, "notes_on_the_results": {"notes": ["The plasma frequency is 5.33 eV in the ab plane and 4.49 along c, with a root mean square of 5.06. On their own k-mesh, these sums have 0.20 states per eV and atom at the Fermi level.", "The resistivity times λ is 15.2 × 10⁻¹⁶ Ω m² in the ab plane and 19.5 along c, with a harmonic mean of 16.4."]}, "run_times": {"this_property": ["r²SCAN single point with band energies (12 atoms, 243 k-points, bands at 68 k-points): 15 s on 4 vCPUs (AMD EPYC).", "r²SCAN single point with band energies, 18 runs (12 atoms, 243 k-points): from 10 s (bands at 168 k-points) to 27 s (bands at 1,199 k-points) on 16 vCPUs (AMD EPYC), summing to 5.5 min.", "BoltzTraP2, band interpolation and Boltzmann transport, 5 runs (12 atoms): from 12 s (7 bands, 168 irreducible k-points) to 54 s (7 bands, 2,719 irreducible k-points) on 4 vCPUs (Intel Xeon), summing to 1.9 min.", "BoltzTraP2, band interpolation and Boltzmann transport (12 atoms, 7 bands, 8,394 irreducible k-points): 4.8 min on 32 vCPUs (AMD EPYC).", "Together these used 4.2 vCPU-hours."]}}